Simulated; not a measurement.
{"series": "Interstitial S at the 1/2⟨110⟩ 60° dislocation in fcc elements", "what_changes": "the host", "about": "These values are gathered from the members' own records, and the series may have further members that aren't given here. A pair of members is compared in the methods that have both. The methods disagree on it if two put it in opposite orders, each by more than any stated margin, and it's otherwise too close to tell if one is within that margin. Signs are counted likewise. A percentage is null where the mean size is within the margin. Agreement between methods doesn't show that they're right.", "quantities": [{"quantity": "the binding energy at the best place found, in eV (positive for attraction)", "methods_and_checks": ["Plane-wave PAW DFT, on periodic arrays of dislocations 1 to 4 nm apart. PBEsol relaxed the structures, or RPBE those of Fe, Co and Ni, and the other methods are single points. This kind of calculation narrowly missed its check against measurements. r²SCAN gave 9 of 13 bindings within a factor of 1.5 (median error 18%), while H in Al, N in Fe, O in Ta and Ag in Al were 36 to 70% too weak. Differences between like cases had 13 of 16 signs right, but a median error of 53%, where 50% was allowed. That covers only the hosts Al, Fe, Ni, Cu, Ag, Ta and W."], "members": [{"member": "Al"}, {"member": "Cu"}, {"member": "Rh"}, {"member": "Ir"}, {"member": "Pt", "RPBE": 3.0}, {"member": "Au"}]}]}